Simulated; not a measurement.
{"formula": "CaIr2GeSi", "space_group": "I4mm", "property": "plasma frequency and Fermi velocity", "method": {"name": "r²SCAN", "program": "The DFT code and BoltzTraP2 26.3.1", "known_error": "In our tests on 28 metals, its plasma frequencies missed the measured ones by 13% in the median and were mostly too high, most of all in the magnets Fe and FeSn, at 1.7 and 2.6 times the measured."}, "notes": ["BoltzTraP2 interpolated the bands from 210 irreducible k-points. The sums over the Fermi surface are at 300 K, without spin–orbit coupling. The plasma frequency is Drude's, unscreened. All electrons are taken to have one mean free path λ, which isn't calculated. Correlations that make electrons heavier are left out."], "values": {"plasma_frequency_eV": 4.4, "rms_fermi_velocity_1e5_m_per_s": 7.17, "resistivity_times_mean_free_path_1e-16_ohm_m2": 18.4, "lowest_plasma_frequency_eV": 4.02, "highest_plasma_frequency_eV": 5.08, "resistivity_times_mean_free_path_along_best_axis_1e-16_ohm_m2": 14.6, "resistivity_times_mean_free_path_along_worst_axis_1e-16_ohm_m2": 21.3}, "structure": {"cell": {"a": 4.12, "c": 10.174}, "sites": [["Ca", "2a", 0, 0, 0], ["Ir", "4b", 0, 0.5, 0.2449], ["Ge", "2a", 0, 0, 0.3794], ["Si", "2a", 0, 0, 0.6305]], "relaxed_in": "r²SCAN", "starting_structure": "a guess, made by putting other elements into another crystal's structure, and relaxing or resizing it with learned potentials"}, "ground_state": {"method": "r²SCAN", "program": "dft", "energy_above_hull_meV_per_atom": 0, "magnetic_order": "none"}, "notes_on_the_results": {"notes": ["The plasma frequency is 4.02 eV in the ab plane and 5.08 along c, with a root mean square of 4.40. On their own k-mesh, these sums have 0.25 states per eV and atom at the Fermi level.", "The resistivity times λ is 21.3 × 10⁻¹⁶ Ω m² in the ab plane and 14.6 along c, with a harmonic mean of 18.4."]}, "run_times": {"this_property": ["r²SCAN single point with band energies, 3 runs (5 atoms, 512 k-points): from 17 s (bands at 89 k-points) to 25 s (bands at 320 k-points) on 4 vCPUs (AMD EPYC), summing to 67 s.", "BoltzTraP2, band interpolation and Boltzmann transport, 2 runs (5 atoms, 4 bands): 7 s (89 irreducible k-points) and 8 s (210 irreducible k-points) on 4 vCPUs (AMD EPYC).", "Together these used 5.5 vCPU-minutes."]}}